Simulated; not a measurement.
{"formula": "CsAlPH", "space_group": "P6_3mc", "property": "Bader charges", "method": {"name": "r²SCAN, with Bader's analysis of the density", "program": "our DFT code", "known_error": "In our tests on over 100 crystals, our DFT code's and VASP's mean charges of an element differed by 0.01 e in the median, and by about 0.3 e at most, in perchlorates, where our DFT code's match a calculation with all the electrons."}, "notes": ["A Bader charge is not an oxidation state: in a salt it's usually smaller, and in an alloy it also counts how the atoms share the space.", "Our own script averages the atoms' charges, and gives any maximum of the density on a bond between two like atoms of a non-metal or metalloid to those atoms.", "The remaining notes are on the crystal's structure and ground state.", "The gap in r²SCAN is typically 20 to 30% too narrow, by our tests."], "values": {"mean_charges_e": {"Cs": 0.76, "Al": 2.17, "P": -2.13, "H": -0.8}, "mean_basin_volumes_Å3": {"Cs": 35.1, "Al": 6.9, "P": 38.8, "H": 13.1}}, "structure": {"cell": {"a": 4.002, "c": 13.532}, "sites": [["Cs", "2b", "1/3", "2/3", 0], ["Al", "2a", 0, 0, 0.244], ["P", "2b", "1/3", "2/3", 0.2955], ["H", "2a", 0, 0, 0.1218]], "relaxed_in": "r²SCAN", "starting_structure": "a guess, made by putting other elements into another crystal's structure, and relaxing or resizing it with learned potentials"}, "ground_state": {"method": "r²SCAN", "program": "our DFT code", "energy_above_hull_meV_per_atom": 7, "magnetic_order": "none"}, "run_times": {"this_property": ["Our DFT code, r²SCAN single point with Bader charges (8 atoms, 243 k-points): 14 s on 4 vCPUs (Intel Xeon)."]}}